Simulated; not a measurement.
{"property": "nucleation of a metal on a surface: a small cluster, flat against heaped", "metal": "Sb", "atoms": 6, "substrate": "α-cristobalite SiO₂(101) with 4.9 F per nm²", "series": ["Sb clusters on α-cristobalite SiO₂(101) with 4.9 F per nm², by the number of atoms", "Clusters of 6 atoms on α-cristobalite SiO₂(101) with 4.9 F per nm², by the metal", "Clusters of 6 Sb atoms, by the substrate"], "slab": "The slab was cut from the bulk crystal, with two sheets of tetrahedra. Its lowest layers are held at the bulk's places, and their cut bonds are capped with H. Its top was annealed with the learned potential PET-MAD-S 1.6, and r²SCAN+rVV10 then chose among several forms. Its cell has 104 atoms.", "method": "Plane-wave PAW DFT, with a dipole correction, a 2×2 k-mesh and 0.03 eV of Gaussian smearing, from which the energies are extrapolated to none. r²SCAN+rVV10 (cutoff 570 eV) chose the structures. PBEsol (510 eV) and rev-vdW-DF2 (510 eV) relaxed those again wherever they give a value, with no wider search. All are on r²SCAN+rVV10's lattice. HSE06+D3(BJ) (510 eV) gives single points on r²SCAN+rVV10's structures. In the DFT code each final energy had a search for lower electronic states with collinear spins, which doesn't try every magnetic order. There is no spin–orbit, zero-point or thermal term, and no vibrations were calculated. The free atom is in each method's lowest state, which needn't be the real atom's.", "search": "The learned potentials PET-MAD-S v1.6.0 and PET-OMat-S v1.0.0 (with D3) and a third one relaxed 526 random, grown and altered starts, and any that split or came within 4.3 Å of its periodic image was dropped. r²SCAN+rVV10 at 450 eV on a 1×1 k-mesh shifted off Γ began to relax 21 of their low structures, and went on with 8, of which 4 had the full settings. A potential also chose some of the relaxations' steps, but every structure here ends on DFT's own forces (at most 0.06 eV/Å, or 0.08 in the other relaxed methods).", "definitions": "A cluster is heaped if an atom sits on top of others, or stands over 1.2 Å above one and clearly further from the slab, so an upright one counts. Any other is called flat, and can be tilted, puckered or even three-dimensional. Either may be a saddle. One under which a bond of the slab has parted counts apart, as reacted. Reactions, alloying and defects weren't searched for. But for their difference, the energies are of the lower of flat and heaped, and a positive binding is a gain.", "known_errors": "This method missed our own marks against measurements. In r²SCAN+rVV10, dimers' binding on metals had a median error of 47% (0.09 eV; always guessing the measured median gives 34%), too strong in 6 of 14, with the right sign in 10 of 11 changes over 0.1 eV. Lone atoms' binding, nearly all on metals, had a median error of 26% (0.53 eV; always guessing the measured median gives 15%), too strong in 21 of 26, with the right sign in 48 of 62 changes over 0.1 eV. Whether the flat cluster of six is the lower gave the observed wetting in 50 of 59 pairs, and wrongly said 'wets' in 9 and 'does not wet' in 0, while guessing that metals alone are wetted gets 50. No nitride, silica or passivated face was among these. A search of twice the effort from another seed, on 25 random pairs of this sort, ended over 0.1 eV lower for 8 of 129 structures and as much higher for 1 (by at most 1.2 eV, or 11% of that one's binding against free atoms). It found 6 forms that the first hadn't, and missed 3. With a denser mesh (and a metal one layer thicker) or a wider sheet, the binding per atom of 12 clusters of four against free atoms moved by at most 0.09 eV (2%). Heaped less flat moved by at most 0.11 eV (10% of its mean size), but for one case whose new search missed the lowest heap, by 2.0 eV.", "note": "Its flat form's atoms differ in height by 1.6 Å, so that form isn't a level layer.", "energies_eV": {"heaped less flat, for the whole cluster (positive if flat is lower)": {"r²SCAN+rVV10": -2.0, "PBEsol": -2.0, "rev-vdW-DF2": -1.77, "HSE06+D3(BJ)": -2.11}, "binding per atom, against lone adatoms": {"r²SCAN+rVV10": 2.14, "PBEsol": 2.57, "rev-vdW-DF2": 2.29, "HSE06+D3(BJ)": 2.15}, "binding of the last atom, against a lone adatom": {"r²SCAN+rVV10": 2.56, "PBEsol": 3.14, "rev-vdW-DF2": 2.77}, "binding per atom, against free atoms": {"r²SCAN+rVV10": 2.31, "PBEsol": 2.59, "rev-vdW-DF2": 2.45, "HSE06+D3(BJ)": 2.4}, "binding against two clusters, of 4 and 2 atoms": {"r²SCAN+rVV10": 1.31, "PBEsol": 1.45, "rev-vdW-DF2": 1.15, "HSE06+D3(BJ)": 1.52}, "binding against two clusters, of 3 and 3 atoms": {"r²SCAN+rVV10": 2.71, "PBEsol": 3.19, "rev-vdW-DF2": 2.72}}, "agreement_on_the_sign": {"heaped less flat, for the whole cluster (positive if flat is lower)": "all 4 methods agree", "binding per atom, against lone adatoms": "all 4 methods agree"}, "structures_in_r²SCAN+rVV10": {"surface_cell_ang": [[12.86, 0.0], [-2.05, 12.69]], "flat": {"shape": "three-dimensional", "raised_atoms": 0, "distances_between_neighbours_ang": [2.67, 2.67, 2.68, 2.93, 2.93, 2.96, 2.96], "each_atom's_nearest_in_the_slab_ang": ["F 3.75", "F 3.62", "F 3.51", "F 3.54", "F 3.46", "F 3.56"], "heights_over_the_clean_slab's_highest_atom_but_H_ang": [3.17, 1.61, 2.42, 2.23, 2.24, 2.42], "largest_move_of_a_slab_atom_but_H_ang": 0.11, "bader_charge_e": 0.13, "atoms'_Hirshfeld_moments_muB": [0.0, -0.1, 0.4, -0.4, -0.4, 0.4], "moment_of_the_cell_muB": 0.0, "highest_filled_and_lowest_empty_level_on_the_mesh_from_the_vacuum_eV": [-5.29, -3.89], "binding_within_the_cluster_lifted_off_and_frozen_eV": 11.2, "binding_of_that_frozen_cluster_to_the_slab_eV": 0.64, "distance_to_its_periodic_image_ang": 7.0, "atoms_from_its_middle_ang": ["Sb 0.68 0.81 0.82", "Sb -0.73 -0.86 -0.74", "Sb -3.02 0.83 0.07", "Sb -1.25 2.81 -0.12", "Sb 2.98 -0.75 -0.11", "Sb 1.33 -2.83 0.07"], "nearest_slab_atoms_ang": ["F 4.84 -1.82 -2.82", "F -4.44 -1.27 -2.36", "F -2.70 4.56 -2.83", "F -0.74 -4.42 -2.35", "F 1.11 1.44 -2.85", "O -2.95 0.28 -3.75", "O 0.78 -2.89 -3.75", "F 0.95 5.09 -2.35", "F 4.67 1.93 -2.34"]}, "heaped": {"shape": "three-dimensional", "raised_atoms": 2, "distances_between_neighbours_ang": [2.85, 2.85, 2.86, 2.86, 2.86, 2.86, 2.89, 2.9, 2.9], "each_atom's_nearest_in_the_slab_ang": ["F 5.76", "F 3.56", "F 3.38", "F 3.41", "F 5.25", "O 3.61"], "heights_over_the_clean_slab's_highest_atom_but_H_ang": [4.66, 1.49, 2.3, 2.71, 4.23, 1.91], "largest_move_of_a_slab_atom_but_H_ang": 0.13, "bader_charge_e": 0.09, "atoms'_Hirshfeld_moments_muB": [0.0, 0.0, 0.0, 0.0, 0.0, 0.0], "moment_of_the_cell_muB": 0.0, "highest_filled_and_lowest_empty_level_on_the_mesh_from_the_vacuum_eV": [-5.38, -3.46], "binding_within_the_cluster_lifted_off_and_frozen_eV": 13.29, "binding_of_that_frozen_cluster_to_the_slab_eV": 0.55, "distance_to_its_periodic_image_ang": 9.5, "atoms_from_its_middle_ang": ["Sb -0.84 0.97 1.78", "Sb -0.65 -1.55 -1.39", "Sb 1.98 -0.77 -0.59", "Sb 1.02 1.94 -0.17", "Sb 0.11 -1.73 1.35", "Sb -1.61 1.15 -0.97"], "nearest_slab_atoms_ang": ["F 1.69 1.08 -3.40", "F -3.89 -1.58 -2.87", "O -2.38 -0.07 -4.29", "F -0.15 -4.81 -2.89", "O -1.26 -3.35 -4.73"]}}, "states_in_HSE06+D3(BJ)": {"flat": {"moment_of_the_cell_muB": 0.0, "highest_filled_and_lowest_empty_level_on_the_mesh_from_the_vacuum_eV": [-5.44, -3.71]}, "heaped": {"moment_of_the_cell_muB": 0.0, "highest_filled_and_lowest_empty_level_on_the_mesh_from_the_vacuum_eV": [-5.59, -3.25]}, "clean slab": {"band_edges_from_the_vacuum_on_a_2x2_mesh_through_Gamma_eV": [-10.29, -2.06]}, "D3's_part_of_heaped_less_flat_which_can_jump_with_coordination_eV": 0.1}, "lone_adatom": {"binding_against_the_free_atom_eV": {"r²SCAN+rVV10": 0.17, "PBEsol": 0.03, "rev-vdW-DF2": 0.16, "HSE06+D3(BJ)": 0.25}, "in_r²SCAN+rVV10": {"each_atom's_nearest_in_the_slab_ang": ["F 3.71"], "heights_over_the_clean_slab's_highest_atom_but_H_ang": [1.6], "largest_move_of_a_slab_atom_but_H_ang": 0.03, "bader_charge_e": 0.05, "atoms'_Hirshfeld_moments_muB": [2.8], "moment_of_the_cell_muB": 3.0, "highest_filled_and_lowest_empty_level_on_the_mesh_from_the_vacuum_eV": [-5.95, -3.32]}}, "free_atom's_unpaired_electrons": {"r²SCAN+rVV10": 3.0, "PBEsol": 3.0, "rev-vdW-DF2": 3.0, "HSE06+D3(BJ)": 3.0}, "clean_slab_in_r²SCAN+rVV10": {"band_edges_from_the_vacuum_on_a_2x2_mesh_through_Gamma_eV": [-9.39, -2.32]}, "other_runs": "Those of the lone adatom, the clean slab and the other references are in this pair's record of two atoms, and each smaller cluster's in its own.", "run_times": ["relaxations with a learned potential, and not DFT, 5 runs (110 atoms): 1 to 39 s each on one shared H100.", "search for a cluster's structures on the learned potential PET-MAD-S v1.6.0 (110 atoms): 628 s on 8 vCPUs (Intel Xeon).", "search for a cluster's structures on the learned potential PET-OMat-S v1.0.0 (110 atoms): 1,040 s on 8 vCPUs (AMD EPYC).", "r²SCAN+rVV10 points of a first look at a cluster, in the DFT code, 11 runs (110 atoms): 166 to 1,097 s each on 8 vCPUs (AMD EPYC, AMD EPYC 9755, Intel Xeon).", "r²SCAN+rVV10 points of a first look at a cluster (first steps chosen on PET-MAD-S v1.6.0, corrected to them), in the DFT code, 6 runs (110 atoms): 101 to 263 s each on 8 vCPUs (AMD EPYC, AMD EPYC 9755, Intel Xeon).", "r²SCAN+rVV10 points of a first look at a cluster (first steps chosen on PET-OMat-S v1.0.0, corrected to them), in the DFT code, 4 runs (110 atoms): 103 to 183 s each on 8 vCPUs (AMD EPYC, AMD EPYC 9755).", "r²SCAN+rVV10 points that relax a cluster (first steps chosen on PET-MAD-S v1.6.0, corrected to them), in the DFT code, 4 runs (110 atoms): 47 to 898 s each on 8 vCPUs (AMD EPYC, AMD EPYC 9755, Intel Xeon).", "r²SCAN+rVV10 points that relax a cluster, in the DFT code, 4 runs (110 atoms): 65 to 101 s each on 8 vCPUs (AMD EPYC, AMD EPYC 9755, Intel Xeon).", "r²SCAN+rVV10 points that relax a cluster, with the search for lower states, in the DFT code, 3 runs (110 atoms): 504 to 609 s each on 16 vCPUs (AMD EPYC, Intel Xeon, Intel Xeon Platinum 8488C).", "r²SCAN+rVV10 points that relax a cluster, with the search for lower states (first steps chosen on PET-MAD-S v1.6.0, corrected to them), in the DFT code (110 atoms): 370 s on 16 vCPUs (AMD EPYC 9755).", "PBEsol points that relax a cluster, with the search for lower states, in the DFT code, 2 runs (110 atoms): 135 to 580 s each on 16 vCPUs (AMD EPYC, Intel Xeon).", "rev-vdW-DF2 points that relax a cluster, with the search for lower states, in the DFT code, 2 runs (110 atoms): 133 to 433 s each on 16 vCPUs (AMD EPYC, Intel Xeon).", "HSE06+D3(BJ) single point of a cluster on its slab, with the search for lower states, in the DFT code, 2 runs (110 atoms): 742 to 2,716 s each on 32 vCPUs (AMD EPYC).", "r²SCAN+rVV10 single points of a cluster lifted off its slab, with the search for lower states, in the DFT code, 2 runs (6 atoms): 150 to 269 s each on 8 vCPUs (AMD EPYC, Intel Xeon)."]}